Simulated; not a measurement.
{"series": "Adsorption of pyridine on TiN(111), beyond DFT", "what_changes": "how the surface is ended", "about": "These values are gathered from the members' own records, and the series may have further members that aren't given here. A pair of members is compared in the methods that have both. The methods disagree on it if two put it in opposite orders, each by more than any stated margin, and it's otherwise too close to tell if one is within that margin. Signs are counted likewise. A percentage is null where the mean size is within the margin. Agreement between methods doesn't show that they're right.", "quantities": [{"quantity": "adsorption energy, in eV", "methods_and_checks": ["Plane-wave PAW DFT, with one adsorbate in a periodic slab's cell. A learned potential proposed the poses, r²SCAN+rVV10 relaxed the best, and the other functionals took its lowest structure, which they relaxed again on metals and left as it was elsewhere, so another form may be lower in them. Each value is for the lowest structure found in which the adsorbate stays whole, counted from the clean slab and the free adsorbate, and is negative for binding. A member that reacted in every start, or in effect in its lowest structure, is missing. Reactions weren't searched for and no barrier was calculated, so a member with no remark on a lower product may be only metastable too. Members can also differ in their cell, as each one's coverage shows, and unlike surfaces in their slab's thickness and in how fully they're ended. The methods beyond DFT are single points on r²SCAN+rVV10's structures. The RPA takes the whole slab and PBEsol's orbitals, and rSE adds renormalised single excitations. A CCSD(T)-corrected value is RPA+rSE's on the slab, or failing that r²SCAN+rVV10's, plus CCSD(T)'s difference from it on a capped cluster."], "members": [{"member": "TiN(111), with a full layer of NH in the places of the next N", "note": "1.1 per nm²; no bond to the surface; in r²SCAN+rVV10 its class is unchecked against measurements; in RPA its class is unchecked against measurements", "RPA": -0.35, "r²SCAN+rVV10": -0.47, "rev-vdW-DF2": -0.41, "vdW-DF2": -0.43}, {"member": "TiN(111), with a full layer of O in the places of the next N", "note": "1.1 per nm²; N bonded to the surface's Ti at 2.08 Å, with 3 Ti–N bonds of the slab opened; in r²SCAN+rVV10 its class is unchecked against measurements; in RPA its class is unchecked against measurements", "RPA": -0.68, "r²SCAN+rVV10": -0.89, "rev-vdW-DF2": -0.79, "vdW-DF2": -1.38}, {"member": "TiN(111), with a full layer of O in the places of the next N, and H on one O in three", "note": "1.1 per nm²; hydrogen-bonded; in r²SCAN+rVV10 its class is unchecked against measurements; in RPA its class is unchecked against measurements", "RPA": -0.7, "r²SCAN+rVV10": -0.82, "rev-vdW-DF2": -0.78, "vdW-DF2": -0.72}], "agreement": {"margin": 0.05, "all methods": {"on_each_member's_sign": {"agree": 3, "disagree": 0}, "on_each_pair's_order": {"agree": 2, "disagree": 0, "too_close_to_tell": 1}}, "r²SCAN+rVV10 against RPA": {"on_each_member's_sign": {"agree": 3, "disagree": 0}, "on_each_pair's_order": {"agree": 2, "disagree": 0, "too_close_to_tell": 1}, "mean_difference": -0.15, "mean_absolute_difference_as_percent_of_the_mean_size": 26.0, "mean_absolute_difference_in_changes_between_members_as_percent_of_their_mean_size": 25.7}, "rev-vdW-DF2 against RPA": {"on_each_member's_sign": {"agree": 3, "disagree": 0}, "on_each_pair's_order": {"agree": 2, "disagree": 0, "too_close_to_tell": 1}, "mean_difference": -0.0833, "mean_absolute_difference_as_percent_of_the_mean_size": 14.5, "mean_absolute_difference_in_changes_between_members_as_percent_of_their_mean_size": 14.3}, "vdW-DF2 against RPA": {"on_each_member's_sign": {"agree": 3, "disagree": 0}, "on_each_pair's_order": {"agree": 2, "disagree": 0, "too_close_to_tell": 1}, "mean_difference": -0.267, "mean_absolute_difference_as_percent_of_the_mean_size": 46.2, "mean_absolute_difference_in_changes_between_members_as_percent_of_their_mean_size": 194.3}}}]}